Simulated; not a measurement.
{"formula": "Hf2IrCu", "space_group": "P2_1/m", "property": "orbital make-up of the electronic states", "method": {"name": "r²SCAN, with Löwdin's projections of the states", "program": "our DFT code", "known_error": "In our tests on 61 crystals, our DFT code and VASP agreed within 0.05 eV on a centre and 1 point on a share nine times in ten, but another choice of orbitals often changes a share by 10 to 60% of itself, and typically moves a centre by 0.1 eV, or by 0.3 for an early metal's d and 0.7 for a metal's p."}, "notes": ["Our DFT code projects the states on free atoms' orbitals, made orthogonal by Löwdin's method, and our own script averages over energy, so counts and shares are approximate.", "A shell's centre is the mean energy of the middle 80% of its filled states, over all its element's atoms, and its marks are the means around their 10% and 90% points. Its count includes its share of the bonds, so a formally empty shell has one too.", "Energies are from the Fermi level, and states are counted down to −12 eV, or −17 for Hf 5d. A shell may have gaps between its marks, so its centre is a mean and needn't be a level. Weight in a distant band can pull a mark far out, and the centre too.", "Densities of states are of both spins, and are converged to about 5%, except beside narrow peaks and in dips. Those at the Fermi level are averaged over about 0.1 eV, so beside a steep edge they take in its tail.", "The rest of the states lies in shells that aren't named, such as most elements' outer s, or in no orbital, as between the atoms. Most metals' empty p shells aren't projected on, so their neighbours' counts and shares take in part of that weight.", "These states are calculated without spin–orbit coupling, which would split Hf 5d and Ir 5d."], "caution": "The crystal's structure or ground state is in some doubt; see the notes after the results.", "values": {"filled_shells": {"Hf 5d": {"electrons_per_atom": 3.1, "centre_eV": -2.66, "lower_mark_eV": -5.1, "upper_mark_eV": -0.4}, "Ir 5d": {"electrons_per_atom": 8.0, "centre_eV": -3.39, "lower_mark_eV": -4.8, "upper_mark_eV": -2.0}, "Cu 3d": {"electrons_per_atom": 9.6, "centre_eV": -3.66, "lower_mark_eV": -4.6, "upper_mark_eV": -2.6}}, "states_at_the_fermi_level_per_eV_per_atom": 0.47, "mean_states_per_eV_per_atom_in_ranges_from_the_fermi_level": {"−1.5 to 0 eV": 0.61, "−0.3 to 0 eV": 0.5, "0 to 0.3 eV": 0.56, "0 to 1.5 eV": 0.63}, "shares_at_the_fermi_level_percent": {"Hf 5d": 65, "Ir 5d": 8, "Cu 3d": 5, "the rest": 22}, "states_at_the_fermi_level_per_eV_per_atom_of_its_element": {"Hf 5d": 0.61, "Ir 5d": 0.15, "Cu 3d": 0.086}}, "structure": {"cell": {"a": 5.206, "b": 4.235, "c": 6.561, "beta": 104.66}, "sites": [["Hf", "2e", 0.212, 0.25, 0.4371], ["Hf", "2e", 0.2242, 0.25, 0.9452], ["Ir", "2e", 0.6766, 0.25, 0.7824], ["Cu", "2e", 0.6687, 0.25, 0.2932]], "relaxed_in": "r²SCAN", "starting_structure": "a guess, made by putting other elements into another crystal's structure, and relaxing or resizing it with learned potentials"}, "ground_state": {"method": "r²SCAN", "program": "our DFT code", "energy_above_hull_meV_per_atom": 0, "magnetic_order": "none"}, "notes_on_the_results": {"notes": ["Within 1.5 eV of the Fermi level the density of states, per eV and atom and averaged over about 0.1 eV, is highest (0.90) at the upper end of that range. Within 1.5 eV of the Fermi level it is lowest (0.39) at the lower end of that range.", "The remaining notes are on the crystal's structure and ground state.", "Learned potentials relaxed some other structures of this formula and put them higher, and DFT didn't calculate them, so one may still be lower."]}, "run_times": {"this_property": ["Our DFT code, r²SCAN single point with density of states (8 atoms, 378 k-points, 2,288-point k-mesh for the density of states): 47 s on 16 vCPUs (AMD EPYC)."]}}